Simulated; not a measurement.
{"reaction": "SiH2I2 + SiH2Cl2 → SiH2ClI + SiH2ClI", "what": "Exchange of ligands in the gas: I on Si changes places with Cl on the Si of SiH2Cl2.", "about": "One reaction of two uncharged molecules in the gas. The first is a precursor for atomic layer or chemical vapour deposition, a fragment of one or the product of its earlier exchanges, and the other a co-reactant, etchant, by-product or radical that it may meet. Such reactions run where doses overlap, and are only analogues of those on a surface. The reaction was listed by rule, so the same pair may react faster in another way, and its molecules may never have been made. Each is taken as a monomer, though some, such as BH3 and many of Al's, dimerise. Formulas show which atoms are joined, and no multiple bonds.", "method": {"program": "PySCF 2.15.1, in Gaussian basis sets with density fitting. Elements beyond Kr have scalar-relativistic core potentials, and lighter ones no relativity.", "search": "The learned potential OrbMol-v2 searched each molecule's shapes, conformers and spins. It sought the path from random guesses with the bonds half made, and by drawing the free molecules together, and followed each saddle down on both sides. Isomers of one complex are taken to interconvert freely.", "structures": "The lowest few forms of each molecule and the lowest path's saddles were relaxed in ωB97X-D3(BJ), in def2-TZVP with def2-SVP on C and H. So were that path's intermediates, and the reactants' complex and the deepest one where the potential binds them by over 34 kJ/mol, in one whole spin. That functional also gave the harmonic vibrations (by finite differences), the dipoles, the Mayer bond orders and the Hirshfeld charges, whose free atoms are spherical, spin-restricted Hartree–Fock ones.", "energies": "Single points on those structures in def2-TZVPD, with no counterpoise correction. ωB97M-V is the main method, and each molecule has the spin that is lowest in it. Open shells are unrestricted, and so is a singlet saddle, pair's complex or molecule with a partly filled d shell, where ωB97X-D3(BJ) finds that lower. Those states were tested for stability only in that functional, from which the others start. The d⁰ molecules of Cr, Ru and Os were tested too, unless a doubt says otherwise, but are taken as open shells only where all four functionals prefer that by 8 kJ/mol or more, since exact exchange favours it. Other singlet molecules are restricted and untested. r²SCAN has no exact exchange, and usually puts barriers too low. Spin–orbit coupling is left out, but for the levels of free O, OH and halogen atoms, which are from separate first-order PBE0 runs in our DFT code.", "CCSD(T)": "On restricted Hartree–Fock orbitals with a frozen core, in def2-TZVPP, plus MP2's change on going to def2-QZVPP. It isn't extrapolated to a complete basis. Transition metals' outer s and p shells, and the d shells of Ga to Br and In to I, are correlated in these valence bases with no counterpoise correction, which overbinds their saddles and complexes (by up to 26 kJ/mol, or 39%, in a few tests in MP2).", "thermal_terms": "Ideal gases at 1 bar, of rigid rotors with unscaled harmonic vibrations, each in one conformer. The entropy of modes under about 100 cm⁻¹ is damped by Grimme's formula. All the methods share these terms.", "rates": "Transition-state theory from the free reactants over each saddle, with Eckart's tunnelling. That is in series with their meeting, as hard spheres 5 Å across, and with the products' parting, by detailed balance with such a meeting (or for a single product, with its falling apart at kT/h). They're forward rates, in the limit of high pressure, with any complex in a steady state. An error of 10 kJ/mol changes one eightfold at 300 °C. The shared entropies' error can be tenfold too, and isn't in the spread."}, "known_errors": ["Against measurements on small molecules, ωB97M-V missed three of our five marks. Its reaction enthalpies are off by 7 kJ/mol on average (8%) in 27 cases with no transition metal, which passed, and by 20 (24%) in 14 with one, which missed. Its 16 rates of abstraction are off threefold on average, which passed. Its 12 other rates are off twentyfold, and their changes between like cases by 106%, which missed. The worst are its only two of transition metals: Ti(NMe2)4 with NH3 is ten million times too slow, for no known reason, and Fe(CO)4 with H2, which changes spin, 20,000 times too fast. Its 20 activation energies are off by 7 kJ/mol (42%), which missed. In that order CCSD(T), which lacks that Ti case, is off by 6%, 16%, elevenfold, eightfold and 21%. Four more cases have no calculated rate. Nearly all the rates are of silanes and germanes, and none is of Mo, W, Ru, Rh or Ir, nor of an exchange between centres, a silylation, an addition to an oxo or a transfer of O.", "In 47 random cases with a rate, most of them small, a separate search from other random starts gave one over ten times higher in 1 (2%), by 300,000 times, and over ten times lower in 2.", "DFT refines only the potential's lowest saddle for a stage, unless that fails. "], "molecules": {"SiH2I2": {"spin": "singlet", "reacting_bonds": ["Si–I 2.41 Å, order 1.18"], "charges_e": ["Si +0.24"], "dipole_D": 0.84, "symmetry_number": 2}, "SiH2Cl2": {"spin": "singlet", "reacting_bonds": ["Si–Cl 2.04 Å, order 1.18"], "charges_e": ["Si +0.35"], "dipole_D": 1.23, "symmetry_number": 2}, "SiH2ClI": {"spin": "singlet", "reacting_bonds": ["Si–Cl 2.04 Å, order 1.18", "Si–I 2.41 Å, order 1.18"], "charges_e": ["Si +0.30"], "dipole_D": 1.06, "symmetry_number": 1}}, "reaction_enthalpy_at_298_K_kJ_mol": {"ωB97M-V": 3.3, "PW6B95-D3(BJ)": 3.8, "PBE0-D3(BJ)": 3.5, "r²SCAN-D4": 3.3, "CCSD(T)": 4.3, "range": "1.0 kJ/mol, of values near zero", "signs": "agree"}, "of_which_zero_point_kJ_mol": 0.0, "reaction_entropy_at_298_K_J_mol_K": 13.1, "ωB97M-V_reaction_free_energy_at_1_bar_kJ_mol": {"100 °C": -1.7, "200 °C": -3.1, "300 °C": -4.6, "400 °C": -6.1}, "paths": [{"whole_spin": "singlet", "tries": 192, "path": "The lowest found. A lower one may exist.", "stages": [{"saddle_between": "the reactants' complex and the products' complex, by descents in DFT", "imaginary_mode_cm-1": "93i", "enthalpy_over_the_free_reactants_at_298_K_kJ_mol": {"ωB97M-V": 145.6, "PW6B95-D3(BJ)": 133.3, "PBE0-D3(BJ)": 129.5, "r²SCAN-D4": 140.9, "CCSD(T)": 151.7, "range": "22.2 kJ/mol, 16% of their mean size", "signs": "agree"}, "of_which_zero_point_kJ_mol": 1.7, "entropy_at_298_K_J_mol_K": -173.3, "parting": ["Si–I 2.51 Å, order 0.86", "Si–Cl 2.47 Å, order 0.53"], "forming": ["Si–Cl 2.49 Å, order 0.53", "Si–I 2.53 Å, order 0.84"], "charge_on_the_first_reactants_atoms_e": 0.19, "structure_Å": "I 0.00 0.00 0.00; Si -1.61 -0.66 -1.79; H -2.87 -0.26 -1.15; H -1.17 -2.04 -2.02; I -0.64 1.04 -3.36; Cl -1.07 2.07 -6.48; Si -2.10 0.59 -5.39; H -1.73 -0.60 -6.15; H -3.43 1.19 -5.33; Cl -3.04 -1.04 -3.79"}]}], "rates": {"°C": [100, 200, 300, 400], "log10_rate_constant_cm3_per_molecule_and_s": {"ωB97M-V": [-35.9, -31.5, -28.5, -26.4], "PW6B95-D3(BJ)": [-34.2, -30.1, -27.4, -25.5], "PBE0-D3(BJ)": [-33.7, -29.7, -27.1, -25.2], "r²SCAN-D4": [-35.3, -30.9, -28.1, -26.1], "CCSD(T)": [-36.8, -32.1, -29.1, -26.9], "range": [3.1, 2.4, 2.0, 1.7]}, "ωB97M-V_log10_chance_per_collision": [-26.3, -21.9, -19.0, -17.0], "ωB97M-V_limited_at_300_°C_by": "a saddle", "ωB97M-V_tunnelling_factor_at_the_highest_saddle": [1.0, 1.0, 1.0, 1.0]}, "run_times": ["search over shapes, conformers and spins, with the learned potential OrbMol-v2, 3 runs (5 atoms): 13 s each on 4 vCPUs (AMD EPYC, Intel Xeon).", "ωB97X-D3(BJ) relaxations and vibrations, and single points in four functionals, in PySCF, 3 runs (5 atoms): 66 to 118 s each on 4 vCPUs (AMD EPYC).", "search for a reaction's path, with the learned potential OrbMol-v2, 2 runs (10 atoms): 137 to 395 s each on 16 vCPUs (AMD EPYC, Intel Xeon).", "ωB97X-D3(BJ) saddle search and vibrations, and single points in four functionals, in PySCF (10 atoms): 1,643 s on 8 vCPUs (AMD EPYC).", "CCSD(T) in a triple-zeta basis, and MP2 in that and a quadruple-zeta one, in PySCF (10 atoms): 2,168 s on 16 vCPUs (AMD EPYC).", "CCSD(T) in a triple-zeta basis, and MP2 in that and a quadruple-zeta one, in PySCF (5 atoms): 122 s on 8 vCPUs (AMD EPYC).", "CCSD(T) in a triple-zeta basis, and MP2 in that and a quadruple-zeta one, in PySCF, 2 runs (5 atoms): 63 to 82 s each on 4 vCPUs (AMD EPYC)."]}